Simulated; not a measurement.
{"formula": "Cs3AgCr2O8", "space_group": "P-3m1", "property": "band gap", "method": {"name": "HSE06, without phonons or spin–orbit coupling, but for the values that name the coupling", "program": "dft", "known_error": "We have no test on chromates, and in our tests on 35 oxides of other early transition metals with wide gaps, HSE06 lay 1.0 eV above the measured edge of absorption on average."}, "notes": ["The chromate ion also absorbs light below this gap, by an excitation within the ion, so the gap is no edge of absorption."], "structure": {"cell": {"a": 6.144, "c": 8.115}, "sites": [["Cs", "1a", 0, 0, 0], ["Cs", "2d", "1/3", "2/3", 0.3255], ["Ag", "1b", 0, 0, 0.5], ["Cr", "2d", "1/3", "2/3", 0.7571], ["O", "2d", "1/3", "2/3", 0.9569], ["O", "6i", 0.187, 0.813, 0.6876]], "relaxed_in": "r²SCAN", "starting_structure": "a guess, made by putting other elements into a known structure and scaling its cell"}, "values": {"band_gap_eV": 4.16, "gap_type": "indirect, but nearly direct", "valence_top_at": "L", "conduction_bottom_at": "K", "least_direct_gap_eV": 4.17, "least_direct_gap_at": "M", "band_gap_with_spin_orbit_eV": 4.1}, "ground_state": {"method": "r²SCAN", "program": "dft", "energy_above_hull_meV_per_atom": 9, "band_gap_eV": 2.89, "magnetic_order": "none"}, "notes_on_the_results": {"notes": ["The gap with spin–orbit coupling is HSE06's, less the 0.06 eV that the coupling takes from the gap in r²SCAN on this structure."]}, "run_times": {"this_property": ["HSE06 single point with band energies (14 atoms, 36 k-points, bands at 3 k-points): 27 s on 16 vCPUs (Intel Xeon).", "r²SCAN+SOC single point with band energies (14 atoms, 36 k-points, with a search for the band edges over many further k-points): 18 s on 16 vCPUs (Intel Xeon).", "Together these used 12 vCPU-minutes.", "Of these, the runs added for a study of the band edges with spin–orbit coupling (methods run: r²SCAN+SOC) used 4.8 vCPU-minutes.", "A calculation may also rest on runs that weren't added for it."]}}